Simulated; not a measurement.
{"subject": "Diffusion of C along the Σ9 (221)[1-10] symmetric tilt boundary of Au (fcc)", "series": ["Solutes and the host's own atoms diffusing along the Σ9 (221)[1-10] symmetric tilt boundary of Au (fcc), in which the moving element changes", "Diffusion of C along grain boundaries of Au (fcc), in which the boundary changes", "Diffusion of C along the Σ9 (221)[1-10] symmetric tilt boundary of metals, in which the host changes"], "method": "Plane-wave PAW r²SCAN, at a cutoff of 420 eV, with no spin–orbit coupling, zero-point energy, tunnelling or entropy. The periodic cell has 114 sites and one defect, 8.7 Å from its images. Its size is fixed, as are the atoms at its second boundary, 13.4 Å away. The perfect crystal's cell has 108 sites, and meshes that are about as dense. A learned potential proposed the defect's forms and the hops between them, some of several atoms at once, within about 4.5 Å of the boundary. An optimiser of ours then relaxed on r²SCAN's forces the forms that might be lowest, and the forms and saddles of the lowest routes, aiming at 0.03 eV/Å, on 5 k-points and with a Gaussian smearing of 0.25 eV. Those runs had no spin. Hops in which atoms pass from site to site in a ring round the cell were left out. Each relaxed hop was traced from end to end, in steps that move no atom by more than about 1 Å, so a short one may have no points but its ends and its top. No frequencies were calculated. Each energy is a single point on 28 k-points, with a search for lower electronic states, extrapolated from a smearing of 0.15 eV. There the program solves a few k-points and interpolates to the rest, and the search's trials take a coarser mesh. The other methods are such single points on r²SCAN's deciding structures, on 28 k-points, scaled to their own volume of Au: PBEsol (390 eV, lengths × 0.9893) and RPBE (390 eV, lengths × 1.0183). Lengths, charges and moments are r²SCAN's. A route is a chain of hops that carries C on without end, at least partly along the named direction, and its migration barrier is its highest point over that defect's lowest form. Each activation energy counts from the lowest state in its own cell, so where the boundary binds the mover it can have a higher one than the crystal and still carry more. An activation energy adds the cost of forming that defect from the lowest state of C in the same cell, with the host's atoms taken from or given to the perfect crystal. C was made to travel only as an interstitial.", "known_errors": "In random cases without a gap, a second search, twice as hard and on another potential, changed the easiest direction's value by 0.03 eV on average (2% of the mean value), and by over 0.1 eV in 4 of 32, and the other direction's by 0.02 eV on average (1% of the mean value), and by over 0.1 eV in 3 of 32. In tests, mostly of metals' grain boundaries, a new search in a cell of about twice the area changed the easiest direction's value by 0.15 eV on average (8% of the mean value), and by over 0.1 eV in 7 of 12, and the other direction's by 0.13 eV on average (6% of the mean value), and by over 0.1 eV in 3 of 11. One ordered boundary or interface at 0 K isn't a real one, which is more disordered and has many routes.", "lab_check": "This sort missed its lab check, of activation energies in metals. Differences between guests in one metal were off by 0.41 eV, or 148% of their measured size. Differences between metals' self-diffusion were off by 0.50 eV, or 54% of their measured size. Most guests' measurements are of the triple product, which includes segregation, and were compared with the route's top over the guest in the perfect crystal. The median of three of our higher-energy boundaries stood for a polycrystal. Each was taken in its easiest direction, though a real polycrystal needs the harder ones too.", "clean_boundary": {"method": "r²SCAN", "crystal": "fcc", "sigma": 9, "disorientation_deg": 38.94, "energy_J_m2": 0.301, "excess_volume_A": 0.35, "work_of_separation_J_m2": 1.64, "roomiest_hole_radius_A": 2.25, "roomiest_hole_radius_in_the_bulk_A": 2.06, "repeat_in_coincidence_cells": 1, "found_by": "A search of 3,316 trials on interatomic potentials, ranked by the learned PET-MAD, varied the grains' slide, the boundary's number of atoms and its repeat, at the crystal's composition. r²SCAN relaxed the lowest candidates, and this is the lowest of those that ended soundly, or the simplest that ties with it."}, "in_the_perfect_crystal": [{"defect": "C on a site", "searched": {"PET-MAD": {"starts": 5, "forms": 2}, "r²SCAN": {"forms": 2}}, "forms": [{"form": "A", "C": {"neighbours_A": {"Au": [2.07, 2.12, 2.12, 2.13, 2.13]}, "next_atom_beyond_those_A": 3.44, "Voronoi_volume_A3": 12.8, "from_the_nearest_Au_site_A": 1.85, "Bader_charge_e": -0.42}, "over_the_lowest_form_eV": {"r²SCAN": 0.0}}], "lowest_form_over_the_lowest_state_of_C_here_eV": {"r²SCAN": 0.23, "PBEsol": 0.26, "RPBE": 0.13}}, {"defect": "C as an interstitial", "searched": {"PET-MAD": {"starts": 23, "forms": 2, "paths": 8}, "r²SCAN": {"forms": 2, "paths": 1}}, "forms": [{"form": "A", "C": {"neighbours_A": {"Au": [2.03, 2.03, 2.03, 2.03]}, "next_atom_beyond_those_A": 3.43, "Voronoi_volume_A3": 12.5, "Bader_charge_e": -0.35}, "over_the_lowest_form_eV": {"r²SCAN": 0.0}}, {"form": "B", "C": {"neighbours_A": {"Au": [2.18, 2.18, 2.18, 2.18, 2.18, 2.18]}, "next_atom_beyond_those_A": 3.6, "Voronoi_volume_A3": 10.4, "Bader_charge_e": -0.49}, "over_the_lowest_form_eV": {"r²SCAN": 0.18}}], "lowest_form_over_the_lowest_state_of_C_here_eV": {"r²SCAN": 0.0, "PBEsol": 0.0, "RPBE": 0.0}, "main_hops": [{"hop": 1, "between_forms": ["A", "B"], "atoms_that_move_A": [["C", 1.78]], "C_at_the_top": {"neighbours_A": {"Au": [2.02, 2.03, 2.03]}, "next_atom_beyond_those_A": 2.61, "Voronoi_volume_A3": 11.8, "Bader_charge_e": -0.41}, "top_over_its_two_ends_eV": {"r²SCAN": [0.52, 0.35]}, "top_over_the_lowest_form_eV": {"r²SCAN": 0.52}}], "lowest_route_in_any_direction": {"hops_in_a_repeat": 2, "repeat_A": 2.91, "highest_hop": 1, "migration_barrier_eV": {"r²SCAN": 0.52, "PBEsol": 0.52, "RPBE": 0.49}}}], "at_the_boundary": [{"defect": "C on a site", "searched": {"PET-MAD": {"starts": 22, "forms": 7}, "r²SCAN": {"forms": 4}}, "forms": [{"form": "A", "C": {"height_A": 1.61, "neighbours_A": {"Au": [2.02, 2.06, 2.06, 2.1]}, "next_atom_beyond_those_A": 3.21, "Voronoi_volume_A3": 13.3, "from_the_nearest_Au_site_A": 1.39, "Bader_charge_e": -0.34}, "host_atoms_well_off_their_sites": 1, "over_the_lowest_form_eV": {"r²SCAN": 0.0}}, {"form": "B", "C": {"height_A": 0.16, "neighbours_A": {"Au": [2.11, 2.12, 2.15, 2.17, 2.18]}, "next_atom_beyond_those_A": 3.42, "Voronoi_volume_A3": 13.3, "from_the_nearest_Au_site_A": 1.94, "Bader_charge_e": -0.43}, "over_the_lowest_form_eV": {"r²SCAN": 0.07}}], "lowest_form_over_the_lowest_state_of_C_here_eV": {"r²SCAN": 0.23, "PBEsol": 0.33, "RPBE": 0.21}}, {"defect": "C as an interstitial", "searched": {"PET-MAD": {"starts": 69, "forms": 24, "paths": 458}, "r²SCAN": {"forms": 4, "paths": 5, "further_tops_looked_at": 10}}, "forms": [{"form": "A", "C": {"height_A": 0.02, "neighbours_A": {"Au": [2.03, 2.03, 2.05, 2.05]}, "next_atom_beyond_those_A": 3.48, "Voronoi_volume_A3": 13.6, "Bader_charge_e": -0.34}, "over_the_lowest_form_eV": {"r²SCAN": 0.0}}, {"form": "B", "C": {"height_A": 0.56, "neighbours_A": {"Au": [2.07, 2.11, 2.11, 2.13, 2.13]}, "next_atom_beyond_those_A": 3.23, "Voronoi_volume_A3": 11.8, "Bader_charge_e": -0.44}, "over_the_lowest_form_eV": {"r²SCAN": 0.03}}, {"form": "C", "C": {"height_A": 0.25, "neighbours_A": {"Au": [2.14, 2.15, 2.15, 2.2, 2.2]}, "next_atom_beyond_those_A": 2.87, "Voronoi_volume_A3": 12.3, "Bader_charge_e": -0.44}, "over_the_lowest_form_eV": {"r²SCAN": 0.13}}, {"form": "D", "C": {"height_A": 0.78, "neighbours_A": {"Au": [2.08, 2.17, 2.21, 2.21, 2.22]}, "next_atom_beyond_those_A": 3.05, "Voronoi_volume_A3": 12.4, "Bader_charge_e": -0.42}, "over_the_lowest_form_eV": {"r²SCAN": 0.32}}], "lowest_form_over_the_lowest_state_of_C_here_eV": {"r²SCAN": 0.0, "PBEsol": 0.0, "RPBE": 0.0}, "main_hops": [{"hop": 1, "between_forms": ["B", "C"], "atoms_that_move_A": [["C", 0.9]], "C_at_the_top": {"height_A": 0.09, "neighbours_A": {"Au": [2.13, 2.13, 2.15, 2.15, 2.41, 2.47]}, "next_atom_beyond_those_A": 3.45, "Voronoi_volume_A3": 11.8, "Bader_charge_e": -0.48}, "top_over_its_two_ends_eV": {"r²SCAN": [0.16, 0.07]}, "top_over_the_lowest_form_eV": {"r²SCAN": 0.2}}, {"hop": 2, "between_forms": ["D", "D"], "atoms_that_move_A": [["C", 0.58]], "C_at_the_top": {"height_A": 0.82, "neighbours_A": {"Au": [2.13, 2.13, 2.14, 2.16, 2.64, 2.67]}, "next_atom_beyond_those_A": 3.43, "Voronoi_volume_A3": 12.6, "Bader_charge_e": -0.43}, "top_over_its_two_ends_eV": {"r²SCAN": [0.07, 0.07]}, "top_over_the_lowest_form_eV": {"r²SCAN": 0.39}}, {"hop": 3, "between_forms": ["A", "D"], "atoms_that_move_A": [["C", 1.51]], "C_at_the_top": {"height_A": 0.41, "neighbours_A": {"Au": [2.07, 2.08, 2.08, 2.3, 2.54]}, "next_atom_beyond_those_A": 3.03, "Voronoi_volume_A3": 12.9, "Bader_charge_e": -0.39}, "top_over_its_two_ends_eV": {"r²SCAN": [0.43, 0.11]}, "top_over_the_lowest_form_eV": {"r²SCAN": 0.43}}, {"hop": 4, "between_forms": ["A", "C"], "atoms_that_move_A": [["C", 2.67]], "C_at_the_top": {"height_A": 0.16, "neighbours_A": {"Au": [2.11, 2.11, 2.15, 2.32]}, "next_atom_beyond_those_A": 2.67, "Voronoi_volume_A3": 12.8, "Bader_charge_e": -0.39}, "top_over_its_two_ends_eV": {"r²SCAN": [0.54, 0.41]}, "top_over_the_lowest_form_eV": {"r²SCAN": 0.54}}, {"hop": 5, "between_forms": ["B", "A"], "atoms_that_move_A": [["C", 1.84]], "C_at_the_top": {"height_A": 0.33, "neighbours_A": {"Au": [1.99, 1.99, 2.0]}, "next_atom_beyond_those_A": 2.68, "Voronoi_volume_A3": 13.1, "Bader_charge_e": -0.36}, "top_over_its_two_ends_eV": {"r²SCAN": [0.67, 0.7]}, "top_over_the_lowest_form_eV": {"r²SCAN": 0.7}}], "lowest_route_along_[1-10]": {"hops_in_a_repeat": 3, "repeat_A": {"[1-10]": 2.92, "[11-4]": 0.0}, "highest_hop": 3, "migration_barrier_eV": {"r²SCAN": 0.43, "PBEsol": 0.41, "RPBE": 0.45}}, "lowest_route_along_[11-4]": {"hops_in_a_repeat": 6, "repeat_A": {"[1-10]": 2.92, "[11-4]": 8.75}, "highest_hop": 5, "migration_barrier_eV": {"r²SCAN": 0.7, "PBEsol": 0.77, "RPBE": 0.61}}}], "result": {"in the perfect crystal": {"carried_in_r²SCAN_by": "C as an interstitial", "activation_energy_eV": {"r²SCAN": 0.52, "PBEsol": 0.52, "RPBE": 0.49}}, "along [1-10]": {"carried_in_r²SCAN_by": "C as an interstitial", "activation_energy_eV": {"r²SCAN": 0.43, "PBEsol": 0.41, "RPBE": 0.45}}, "along [11-4]": {"carried_in_r²SCAN_by": "C as an interstitial", "activation_energy_eV": {"r²SCAN": 0.7, "PBEsol": 0.77, "RPBE": 0.61}}, "segregation_energy_eV_negative_if_bound": {"r²SCAN": -0.58, "PBEsol": -0.73, "RPBE": -0.5}, "easiest_top_over_the_lowest_state_in_the_perfect_crystal_eV": {"r²SCAN": -0.15, "PBEsol": -0.32, "RPBE": -0.04}, "easiest_direction_less_the_perfect_crystal_eV": {"r²SCAN": -0.09, "PBEsol": -0.11, "RPBE": -0.04}, "agreement": "In r²SCAN and PBEsol the activation energy is lower along the boundary. In RPBE the difference is within 0.05 eV of zero. They span 0.07 eV, or 64% of the largest.", "with_the_segregation_energy_counted": {"about": "That difference plus the segregation energy is the change in the activation energy of the flux of C, while it's dilute and in equilibrium with the perfect crystal. A strongly bound one soon fills its sites, and then gains less.", "easiest_direction_less_the_perfect_crystal_eV": {"r²SCAN": -0.67, "PBEsol": -0.84, "RPBE": -0.54}, "agreement": "The methods agree on the sign. In r²SCAN, PBEsol and RPBE that flux has a lower activation energy along the boundary. They span 0.30 eV, or 36% of the largest."}, "log10_rates": {"about": "The common logarithm of (kT/h) exp(−E/kT), per second, with that activation energy as E. The prefactor is assumed, and entropies and correlation are left out, so it may be off by a few powers of ten.", "at_100_C": {"easiest direction": {"r²SCAN": 7.1, "PBEsol": 7.4, "RPBE": 6.8, "spread": 0.6}, "perfect crystal": {"r²SCAN": 5.9, "PBEsol": 5.9, "RPBE": 6.3, "spread": 0.4}}, "at_400_C": {"easiest direction": {"r²SCAN": 9.9, "PBEsol": 10.1, "RPBE": 9.8, "spread": 0.3}, "perfect crystal": {"r²SCAN": 9.3, "PBEsol": 9.3, "RPBE": 9.5, "spread": 0.2}}}}, "structures": {"of": "C as an interstitial, at the boundary, relaxed in r²SCAN", "cell_A": [[8.7493, 0.0, 0.0], [0.0, 8.7493, 0.0], [0.0, 0.0, 26.8131]], "boundary_at_z_A": 13.41, "symbols": "Au Au Au Au Au Au Au Au Au Au Au Au Au Au Au Au Au Au Au Au Au Au Au Au Au Au Au Au Au Au Au Au Au Au Au Au Au Au Au Au Au Au Au Au Au Au Au Au Au Au Au Au Au Au Au Au Au Au Au Au Au Au Au Au Au Au Au Au Au Au Au Au Au Au Au Au Au Au Au Au Au Au Au Au Au Au Au Au Au Au Au Au Au Au Au Au Au Au Au Au Au Au Au Au Au Au Au Au Au Au Au Au Au Au C", "lowest_form_A": [[2.19, 2.27, 0.62], [0.73, 4.65, 1.27], [2.19, 7.1, 1.82], [0.73, 2.72, 25.0], [2.19, 0.27, 25.54], [0.73, 6.65, 26.2], [5.1, 2.27, 0.62], [3.65, 4.65, 1.27], [5.1, 7.1, 1.82], [3.65, 2.72, 25.0], [5.1, 0.27, 25.54], [3.65, 6.65, 26.2], [8.02, 2.27, 0.62], [6.56, 4.65, 1.27], [8.02, 7.1, 1.82], [6.56, 2.72, 25.0], [8.02, 0.27, 25.54], [6.56, 6.65, 26.2], [0.73, 0.7, 2.49], [2.19, 3.14, 3.31], [0.73, 5.61, 3.96], [2.18, 8.03, 4.58], [0.72, 1.68, 5.3], [2.18, 4.13, 6.0], [0.72, 6.57, 6.66], [2.18, 0.25, 7.32], [0.72, 2.69, 8.04], [2.18, 5.09, 8.71], [0.72, 7.52, 9.36], [2.18, 1.22, 10.04], [0.7, 3.65, 10.85], [2.17, 6.01, 11.39], [0.7, 8.49, 12.05], [2.18, 2.03, 12.77], [0.57, 6.68, 14.11], [2.16, 4.04, 14.64], [0.7, 1.67, 15.26], [2.18, 8.1, 16.0], [0.72, 5.63, 16.76], [2.18, 3.17, 17.37], [0.73, 0.77, 18.07], [2.18, 7.09, 18.77], [0.73, 4.63, 19.46], [2.18, 2.22, 20.13], [0.72, 8.53, 20.81], [2.18, 6.07, 21.5], [0.73, 3.67, 22.22], [2.18, 1.24, 22.85], [0.73, 7.52, 23.5], [2.19, 5.07, 24.32], [3.65, 0.7, 2.49], [5.11, 3.14, 3.31], [3.65, 5.61, 3.96], [5.11, 8.03, 4.59], [3.65, 1.68, 5.3], [5.1, 4.14, 6.02], [3.65, 6.57, 6.66], [5.1, 0.26, 7.35], [3.64, 2.69, 8.04], [5.1, 5.11, 8.79], [3.64, 7.52, 9.36], [5.11, 1.26, 10.06], [3.66, 3.65, 10.85], [5.12, 6.05, 11.56], [3.66, 8.49, 12.05], [5.09, 2.13, 12.81], [3.79, 6.68, 14.11], [5.11, 4.16, 14.7], [3.64, 1.67, 15.25], [5.13, 8.14, 16.02], [3.64, 5.63, 16.76], [5.09, 3.18, 17.4], [3.63, 0.77, 18.07], [5.1, 7.1, 18.78], [3.63, 4.64, 19.45], [5.09, 2.22, 20.14], [3.64, 8.53, 20.81], [5.1, 6.07, 21.5], [3.64, 3.67, 22.23], [5.1, 1.25, 22.85], [3.64, 7.52, 23.5], [5.1, 5.07, 24.32], [6.56, 0.7, 2.49], [8.02, 3.15, 3.31], [6.56, 5.61, 3.97], [8.01, 8.03, 4.59], [6.56, 1.69, 5.32], [8.02, 4.14, 6.02], [6.56, 6.57, 6.69], [8.01, 0.25, 7.35], [6.55, 2.71, 8.05], [8.01, 5.11, 8.79], [6.55, 7.55, 9.4], [8.0, 1.26, 10.06], [6.56, 3.69, 10.92], [7.98, 6.05, 11.57], [6.55, 8.52, 12.11], [8.02, 2.13, 12.81], [6.56, 6.59, 14.06], [7.98, 4.16, 14.7], [6.55, 1.72, 15.24], [7.98, 8.14, 16.03], [6.55, 5.65, 16.75], [8.02, 3.18, 17.4], [6.56, 0.79, 18.09], [8.01, 7.09, 18.78], [6.56, 4.64, 19.45], [8.02, 2.22, 20.15], [6.56, 8.53, 20.82], [8.02, 6.07, 21.5], [6.56, 3.67, 22.22], [8.02, 1.25, 22.85], [6.56, 7.52, 23.5], [8.02, 5.07, 24.32], [2.18, 5.63, 13.39]], "top_of_the_easiest_route_A": [[2.19, 2.27, 0.62], [0.73, 4.65, 1.27], [2.19, 7.1, 1.82], [0.73, 2.72, 25.0], [2.19, 0.27, 25.54], [0.73, 6.65, 26.2], [5.1, 2.27, 0.62], [3.65, 4.65, 1.27], [5.1, 7.1, 1.82], [3.65, 2.72, 25.0], [5.1, 0.27, 25.54], [3.65, 6.65, 26.2], [8.02, 2.27, 0.62], [6.56, 4.65, 1.27], [8.02, 7.1, 1.82], [6.56, 2.72, 25.0], [8.02, 0.27, 25.54], [6.56, 6.65, 26.2], [0.72, 0.7, 2.49], [2.17, 3.15, 3.31], [0.71, 5.62, 3.96], [2.16, 8.06, 4.59], [0.69, 1.71, 5.31], [2.15, 4.16, 6.01], [0.68, 6.61, 6.65], [2.14, 0.31, 7.34], [0.67, 2.73, 8.04], [2.13, 5.13, 8.72], [0.65, 7.6, 9.34], [2.13, 1.3, 10.09], [0.63, 3.66, 10.81], [1.98, 6.2, 11.34], [0.58, 8.51, 12.12], [2.09, 1.96, 12.84], [0.78, 6.51, 14.01], [2.26, 4.03, 14.66], [0.76, 1.64, 15.3], [2.27, 8.04, 15.92], [0.81, 5.61, 16.73], [2.23, 3.15, 17.36], [0.79, 0.72, 18.06], [2.24, 7.06, 18.75], [0.77, 4.62, 19.45], [2.22, 2.2, 20.11], [0.77, 8.51, 20.8], [2.21, 6.06, 21.49], [0.75, 3.65, 22.22], [2.21, 1.23, 22.84], [0.75, 7.51, 23.5], [2.19, 5.07, 24.32], [3.64, 0.7, 2.49], [5.09, 3.16, 3.32], [3.62, 5.63, 3.97], [5.08, 8.06, 4.6], [3.62, 1.72, 5.32], [5.05, 4.17, 6.04], [3.6, 6.62, 6.67], [5.05, 0.32, 7.36], [3.58, 2.76, 8.12], [5.01, 5.14, 8.81], [3.59, 7.61, 9.37], [5.0, 1.36, 10.12], [3.54, 3.85, 11.32], [5.14, 6.18, 11.48], [3.6, 8.51, 12.1], [5.09, 2.11, 12.87], [3.89, 6.54, 14.04], [5.25, 4.1, 14.76], [3.71, 1.64, 15.28], [5.19, 8.06, 15.96], [3.72, 5.6, 16.75], [5.15, 3.13, 17.43], [3.69, 0.72, 18.05], [5.15, 7.07, 18.77], [3.68, 4.61, 19.45], [5.14, 2.18, 20.13], [3.68, 8.51, 20.8], [5.13, 6.05, 21.49], [3.66, 3.65, 22.22], [5.12, 1.23, 22.85], [3.66, 7.51, 23.5], [5.11, 5.07, 24.31], [6.55, 0.7, 2.49], [8.0, 3.16, 3.31], [6.54, 5.63, 3.98], [7.98, 8.06, 4.58], [6.52, 1.72, 5.32], [7.97, 4.17, 6.02], [6.51, 6.61, 6.68], [7.96, 0.3, 7.34], [6.49, 2.75, 8.07], [7.94, 5.16, 8.77], [6.49, 7.61, 9.38], [7.93, 1.28, 10.07], [6.45, 3.71, 10.91], [7.93, 6.02, 11.55], [6.5, 8.54, 12.14], [7.98, 2.17, 12.79], [6.69, 6.52, 14.03], [8.1, 4.12, 14.72], [6.63, 1.63, 15.25], [8.11, 8.04, 15.95], [6.64, 5.63, 16.76], [8.07, 3.14, 17.42], [6.62, 0.72, 18.04], [8.07, 7.06, 18.77], [6.6, 4.61, 19.45], [8.06, 2.19, 20.14], [6.6, 8.51, 20.8], [8.05, 6.05, 21.5], [6.58, 3.65, 22.22], [8.04, 1.23, 22.85], [6.58, 7.51, 23.5], [8.03, 5.07, 24.32], [2.7, 5.19, 13.0]]}, "run_times": ["search for forms and paths on the learned potential PET-MAD, 13 runs (108 to 115 atoms): 2 to 883 s each on 8 vCPUs (AMD EPYC, AMD EPYC 9755, Intel Xeon).", "search for forms and paths on the learned potential PET-MAD, 2 runs (108 to 115 atoms): 22 to 3,168 s each on 16 vCPUs (AMD EPYC, AMD EPYC 9755).", "force constants on the learned potential PET-MAD, from which DFT's optimiser starts, 8 runs (108 to 115 atoms): 50 to 85 s each on 8 vCPUs (AMD EPYC, AMD EPYC 9755, Intel Xeon).", "r²SCAN relaxations of forms, paths and saddles in the DFT code, 10 runs (108 to 115 atoms): 10 to 57 s each on one H100.", "r²SCAN single point, with a search for lower electronic states, in the DFT code, 16 runs (108 to 115 atoms): 34 to 54 s each on one H100.", "PBEsol stresses of the perfect crystal, for its lattice, in the DFT code (1 atoms): 5 s on 16 vCPUs (AMD EPYC).", "PBEsol single point, with a search for lower electronic states, in the DFT code, 9 runs (108 to 115 atoms): 19 to 31 s each on one H100.", "RPBE stresses of the perfect crystal, for its lattice, in the DFT code (1 atoms): 8 s on 16 vCPUs (AMD EPYC).", "RPBE single point, with a search for lower electronic states, in the DFT code, 9 runs (108 to 115 atoms): 13 to 32 s each on one H100.", "PBEsol single point, with a search for lower electronic states, in the DFT code (114 atoms): 18 s on one H200.", "RPBE single point, with a search for lower electronic states, in the DFT code (114 atoms): 20 s on one H200.", "r²SCAN relaxations of forms, paths and saddles in the DFT code, 4 runs (108 to 109 atoms): 306 to 1,621 s each on 8 vCPUs (AMD EPYC 9755).", "r²SCAN single point, with a search for lower electronic states, in the DFT code (108 atoms): 30 s on one H200.", "PBEsol single point, with a search for lower electronic states, in the DFT code (108 atoms): 136 s on 16 vCPUs (AMD EPYC).", "RPBE single point, with a search for lower electronic states, in the DFT code (108 atoms): 125 s on 16 vCPUs (AMD EPYC)."]}